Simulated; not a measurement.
{"formula": "Cs2TiNb6O18", "space_group": "P-3m1", "property": "effective masses", "method": {"name": "r²SCAN without spin–orbit coupling or phonons, as the bare bands' conductivity masses, averaged over each edge's carriers at 300 K", "program": "The DFT code and BoltzTraP2 26.3.1", "known_error": "We have no test on bands as narrow as its holes', whose masses depend strongly on the functional, and whose real carriers often hop as small polarons, while in our tests the electrons' masses of 12 semiconductors were 8% off HSE06's."}, "notes": ["A carrier's mass is the harmonic mean over directions.", "The distance to the next band is the least at one k-point, among the states within 0.1 eV of the edge.", "The remaining notes are on the crystal's structure and ground state.", "In a wide-gap oxide of Ti, V, Nb, Ta, Mo or W, the gap in r²SCAN is typically 0 to 15% below the measured edge of absorption, by our tests."], "values": {"electron_mass_mₑ": 1.4, "electron_masses_by_direction_mₑ": {"in the ab plane": 1.8, "along c": 0.98}, "electron_density_of_states_mass_mₑ": 3.0, "effective_density_of_conduction_states_at_300_K_per_cm3": 1.3e+20, "conduction_bottom_at": "M", "distance_to_the_next_conduction_band_eV": 0.03, "hole_mass_mₑ": 5.7, "hole_masses_by_direction_mₑ": {"in the ab plane": 4.5, "along c": 13}, "hole_density_of_states_mass_mₑ": 9.1, "effective_density_of_valence_states_at_300_K_per_cm3": 6.9e+20, "valence_top_at": "K", "distance_to_the_next_valence_band_eV": 0.0}, "structure": {"cell": {"a": 7.583, "c": 8.168}, "sites": [["Cs", "2d", "1/3", "2/3", 0.1358], ["Ti", "1a", 0, 0, 0], ["Nb", "6i", 0.1684, 0.8316, 0.6496], ["O", "6i", 0.1211, 0.8789, 0.8623], ["O", "6i", 0.1429, 0.8571, 0.3984], ["O", "6i", 0.4485, 0.5515, 0.6631]], "relaxed_in": "r²SCAN", "starting_structure": "a guess, made by putting other elements into another crystal's structure, and relaxing or resizing it with learned potentials"}, "ground_state": {"method": "r²SCAN", "program": "dft", "energy_above_hull_meV_per_atom": 0, "magnetic_order": "none"}, "run_times": {"this_property": ["r²SCAN single point with band energies, 5 runs (27 atoms, 3×3×3 k-mesh): from 13 s (bands at 24 k-points) to 67 s (bands at 320 k-points) on 16 vCPUs (Intel Xeon), summing to 3.3 min.", "r²SCAN single point with band energies (27 atoms, 3×3×3 k-mesh, bands at 8 k-points): 31 s on 4 vCPUs (Intel Xeon).", "BoltzTraP2, band interpolation and Boltzmann transport (27 atoms, 10 bands, 391 irreducible k-points): 10 s on 4 vCPUs (AMD EPYC).", "Together these used 56 vCPU-minutes."]}}